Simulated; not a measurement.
{"property": "local vibrational modes of a defect", "host": "β-Si₃N₄", "formula": "Si3N4", "defect": "Si on a site of N paired with a vacancy of N", "symbol": "Si_N–v_N", "charge": "+1", "space_group_of_the_host": "P6_3/m", "series": ["Local modes of Si on a site of N paired with another defect, in β-Si₃N₄", "Local modes of Si_N–v_N in β-Si₃N₄, by charge", "Local modes of Si_N–v_N(+1) across hosts"], "method": "Every value is calculated by DFT, and not measured, in the plane-wave PAW program VASP 6.6.1, and is in the meta-GGA r²SCAN unless it's under another method's name. The cell has 84 sites, on the lattice of r²SCAN in our DFT code, with one mean-value k-point, a cutoff of 500 eV and the PAW files N_GW_new and Si. Its charge has a uniform background, and its forces no correction for that. Each run began with a rough one in PBEsol, from neutral atoms, whose mismatch in charge can set off a BRMIX warning there. The form and spin that it starts from were the lowest at this charge in HSE06, in a search of many sites, shapes and spins in our DFT code, on an earlier build, in which this charge is stable for some Fermi levels. That leaves out states whose carrier spreads into the host's bands. Such a search misses a lower form in about 4% of cases. r²SCAN relaxed that start, and moved the light atom (Si#1) by ±0.02 Å along three axes. The other force constants began as the perfect supercell's in r²SCAN, with guessed springs for new bonds. Those that a local mode needs were then calculated, by further moves along it, until at least 95% of it lay along calculated moves. That analysis is by our own code. To compare methods, the screened hybrid HSE06 and the GGAs PBEsol and RPBE were each set to relax the defect in that cell, and to move one light atom there along its stiffest axis. All keep that one lattice. Each method's own would change its values. There is no dispersion term, spin–orbit coupling, temperature or zero-point expansion of the lattice.", "lab_check": "For modes of heavier atoms, r²SCAN passed a check against 45 measured lines in semiconductors, with none in an oxide. It found no mode for one. Its harmonic values of the rest were 2.0% off on average and 9% at worst, and its changes between defects in one host were 8% off, with the right sign in 269 of the 270 that were over 3%. HSE06 was about 2% off, and PBEsol and RPBE 3 to 4% too low. Over both H and heavier atoms, 45 isotope shifts were 4.6% off. Most of the measured lines were read in abstracts, reviews and tables, and no mode in a gap of the host's bands was among them.", "known_error": "In 95 defects in oxides, nitrides and other crystals with wide gaps, a cell of about twice this size changed local modes by 0.5% on average and 2.6% at most, but for one that relaxed otherwise. A 2×2×2 k-mesh changed those of about 120 defects by 0.2% on average and 3% at most. Harder PAW files at 950 eV changed 115 defects' modes by 0.5% on average and 7% at most. Moving every atom changed three defects' by at most 0.2%. A mode near a band's edge can count as local in one cell and not in another, and one can be missed if it's weakly localised, above all in a gap, or if it lies mostly on a displaced neighbour. Under 1,000 cm⁻¹ HSE06's values, which come from its forces, are now and then rough. ", "definitions": "A local mode here lies outside the perfect crystal's phonon bands (over 1% above their top, or in a gap and 2.5% clear of them), and has at least 30% of its kinetic energy on the light atoms and their neighbours. The defect's other atoms may have modes of their own, which are given apart, and only where they were calculated and lie over 2% above the bands. The point group is that of the atoms within about 3 Å of the defect, to 0.05 Å. Modes that it makes degenerate are given as one, at their mean, since the cell's shape and its k-points can split them, and can lower the point group too. Wavenumbers are harmonic unless they're called anharmonic, and are for each element's commonest isotope. Whether a mode shows in infrared absorption or Raman scattering isn't calculated. A light atom's force constants and own wavenumbers are with every other atom held, along its three principal axes, and aren't lines of a spectrum. Its quartiles are those of the wavenumbers among which its kinetic energy along that axis is shared once all atoms move. Inside the host's bands these are rough, since they rest mostly on the perfect crystal's force constants, and are no sharp lines. A small v is a vacancy.", "notes": ["In the search this charge was stable over less than 0.15 eV of Fermi levels in HSE06, so it may not occur in equilibrium."], "structure_in_r²SCAN": {"shape": "One Si lies 0.55 Å from a 3-fold site of N, with 1 N at 1.95 Å and 3 Si at 2.17 to 2.22 Å. A 3-fold site of N is empty, 2.67 Å from the Si.", "point_group": "C1", "atoms_Å": {"Si#1": "0.000 0.000 0.000", "N#2": "-0.064 0.108 1.947", "Si#3": "1.841 1.042 -0.495", "Si#4": "-1.738 1.274 -0.517", "Si#5": "0.076 -2.154 -0.526"}, "largest_force_left_eV/Å": 0.005}, "electrons_in_r²SCAN": {"net_spin_μB": 1, "least_gap_within_one_spin_at_the_k_point_eV": 1.92, "energies_of_other_net_spins_above_it_unrelaxed_eV": {"3 μB": 2.91}}, "top_of_the_host's_phonon_bands_in_r²SCAN": "1121 cm⁻¹, from the force constants of a perfect cell of 168 sites. Those lack the long-range field of the longest longitudinal optical waves, which may lie higher, or in a gap. Without that field a gap among the optical bands can also close, and a mode in it then isn't listed.", "local_modes": "In r²SCAN none was found about Si#1, whose motion is shared among the host's own modes, or only weakly localised.", "light_atoms_in_r²SCAN": [{"atom": "Si#1", "neighbours_Å": {"N#2": 1.951, "Si#3": 2.173, "Si#4": 2.216, "Si#5": 2.219}, "principal_axes": [{"axis": "-0.79 -0.62 0.06", "force_constant_eV/Å²": 29.1, "own_wavenumber_cm⁻¹": 532, "quartiles_cm⁻¹": [290, 540, 670]}, {"axis": "-0.62 0.79 -0.03", "force_constant_eV/Å²": 27.9, "own_wavenumber_cm⁻¹": 520, "quartiles_cm⁻¹": [300, 560, 660]}, {"axis": "0.03 0.06 1.00", "force_constant_eV/Å²": 12.6, "own_wavenumber_cm⁻¹": 350, "quartiles_cm⁻¹": [220, 310, 370]}]}], "own_wavenumber_of_Si#1_along_its_stiffest_axis": {"by_method_cm⁻¹": {"r²SCAN": 532, "HSE06": 533, "PBEsol": 516, "RPBE": 523}, "methods'_range_as_%_of_their_mean": 3.2}, "bonds_by_method_Å": {"Si#1–N#2": {"r²SCAN": 1.951, "HSE06": 1.942, "PBEsol": 1.946, "RPBE": 1.956}}, "host_crystal": {"primitive_cell_Å": ["0.0000 0.0000 -2.9061", "3.8027 -6.5865 0.0000", "-7.6055 0.0000 0.0000"], "supercell_matrices": {"84 sites": [[2, 1, 0], [2, -1, -1], [-2, 0, -1]]}}, "run_times": ["r²SCAN relaxation, force constants and local modes, in VASP, in the small cell (83 atoms): 1,035 s on 16 vCPUs (AMD EPYC).", "HSE06 relaxation and displacements, in VASP, in the small cell (83 atoms): 1,007 s on 32 vCPUs (AMD EPYC).", "PBEsol relaxation and displacements, in VASP, in the small cell (83 atoms): 239 s on 16 vCPUs (AMD EPYC).", "RPBE relaxation and displacements, in VASP, in the small cell (83 atoms): 383 s on 16 vCPUs (AMD EPYC).", "r²SCAN single point at another spin, in VASP, in the small cell (83 atoms): 90 s on 16 vCPUs (AMD EPYC)."]}